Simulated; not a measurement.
{"formula": "Au4HgP10", "space_group": "R3m", "property": "plasma frequency and Fermi velocity", "method": {"name": "r²SCAN", "program": "The DFT code and BoltzTraP2 26.3.1", "known_error": "In our tests on 28 metals, its plasma frequencies missed the measured ones by 13% in the median and were mostly too high, most of all in the magnets Fe and FeSn, at 1.7 and 2.6 times the measured."}, "notes": ["BoltzTraP2 interpolated the bands from 580 irreducible k-points. The sums over the Fermi surface are at 300 K, without spin–orbit coupling. The plasma frequency is Drude's, unscreened. All electrons are taken to have one mean free path λ, which isn't calculated. Correlations that make electrons heavier are left out."], "structure": {"cell": {"a": 7.395, "c": 18.43}, "sites": [["Au", "3a", 0, 0, 0], ["Au", "9b", 0.1311, 0.8689, 0.4642], ["Hg", "3a", 0, 0, 0.5893], ["P", "3a", 0, 0, 0.1294], ["P", "9b", 0.1589, 0.8411, 0.3309], ["P", "9b", 0.1704, 0.8296, 0.8349], ["P", "9b", 0.1747, 0.8253, 0.9547]], "relaxed_in": "r²SCAN", "starting_structure": "a guess, made by putting other elements into another crystal's structure, and relaxing or resizing it with learned potentials"}, "values": {"plasma_frequency_eV": 2.84, "rms_fermi_velocity_1e5_m_per_s": 3.7, "resistivity_times_mean_free_path_1e-16_ohm_m2": 24.2, "lowest_plasma_frequency_eV": 2.77, "highest_plasma_frequency_eV": 2.87, "resistivity_times_mean_free_path_along_best_axis_1e-16_ohm_m2": 23.4, "resistivity_times_mean_free_path_along_worst_axis_1e-16_ohm_m2": 26.2}, "ground_state": {"method": "r²SCAN", "program": "dft", "energy_above_hull_meV_per_atom": 72, "magnetic_order": "none"}, "notes_on_the_results": {"notes": ["The plasma frequency is 2.87 eV in the ab plane and 2.77 along c, with a root mean square of 2.84. On their own k-mesh, these sums have 0.44 states per eV and atom at the Fermi level.", "The resistivity times λ is 23.4 × 10⁻¹⁶ Ω m² in the ab plane and 26.2 along c, with a harmonic mean of 24.2.", "The remaining notes are on the crystal's structure and ground state.", "The ground state's Fermi level lies about 1.0 eV below a gap of about 0.4 eV, with 2 holes between them for every 15 atoms."]}, "run_times": {"this_property": ["r²SCAN single point with band energies, 7 runs (15 atoms, 196 k-points): from 15 s (bands at 40 k-points) to 75 s (bands at 320 k-points) on 16 vCPUs (Intel Xeon), summing to 5.2 min.", "BoltzTraP2, band interpolation and Boltzmann transport, 4 runs (15 atoms, 6 bands): from 2 s (40 irreducible k-points) to 4 s (580 irreducible k-points) on 4 vCPUs (AMD EPYC), summing to 11 s.", "Together these used 84 vCPU-minutes."]}}